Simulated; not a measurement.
{"formula": "Cs4EuSn3Se9", "space_group": "R3", "property": "magnetic ground state among collinear orders", "method": {"name": "r²SCAN+rVV10", "program": "dft", "known_error": "On compounds whose moments are Eu's in our tests, it told rightly whether a magnet has a net moment or is an antiferromagnet in 40 of 65, gave a net moment to 25 of the 51 antiferromagnets, and gave moments to all 6 that have no magnetic order. Its competing phases and elements may have used any of our builds. Put on one zero, their energies agreed within 0.13 meV per atom in nine of ten, but about one magnetic run in fifty ended in another state."}, "notes": ["The moments are spins alone, and a site's is that within a sphere whose radius is about 0.4 of its atom's shortest bond.", "The values with spin–orbit coupling rest on a further run, with no atom moved and the spins started along c. All the others leave it out.", "r²SCAN can make the volume of a compound of divalent Eu 5% too small.", "r²SCAN puts europium's filled 4f states too high, so the real gap may be much wider than r²SCAN's.", "The ground state's two gaps alone don't show whether spin–orbit coupling has inverted the bands.", "With spin–orbit coupling a gap in r²SCAN+rVV10 is usually too narrow, unless the bands are inverted, so it needn't be nearer the real one than the gap without."], "caution": "Some of these results are doubtful; see the notes after them.", "structure": {"cell": {"a": 14.451, "c": 9.72}, "sites": [["Cs", "3a", 0, 0, 0], ["Cs", "9b", 0.0026, 0.4408, 0.3189], ["Eu", "3a", 0, 0, 0.4645], ["Sn", "9b", 0.0163, 0.5742, 0.9165], ["Se", "9b", 0.0309, 0.595, 0.6532], ["Se", "9b", 0.0308, 0.1908, 0.2962], ["Se", "9b", 0.1705, 0.1166, 0.6835]], "relaxed_in": "r²SCAN+rVV10", "starting_structure": "a guess, made by putting other elements into another crystal's structure, and relaxing or resizing it with learned potentials"}, "values": {"magnetic_order": "ferromagnetic", "kind_of_order_is_decided_in_this_method": false, "net_moment_μB_per_formula_unit": 7.0, "magnetisation_T": 0.14, "site_moments_μB": {"Eu": 6.79}, "with_spin_orbit": {"sizes_of_spin_moments_μB": {"Eu": 6.75}, "net_spin_moment_μB_per_formula_unit": 6.94}, "without_it_on_the_same_k_points": {"sizes_of_spin_moments_μB": {"Eu": 6.79}, "net_spin_moment_μB_per_formula_unit": 7.0}, "list_of_orders": [{"order": "spins opposed in all of the Eu–Eu pairs at 8.95 Å", "energy_meV_per_magnetic_atom": -0.2}, {"order": "spins opposed in 2/3 of the Eu–Eu pairs at 8.95 Å", "energy_meV_per_magnetic_atom": -0.1}, {"order": "parallel spins", "energy_meV_per_magnetic_atom": 0}, {"order": "spins opposed in 1/3 of the Eu–Eu pairs at 8.95 Å", "energy_meV_per_magnetic_atom": 0.0}]}, "ground_state": {"method": "r²SCAN+rVV10", "program": "dft", "energy_above_hull_meV_per_atom": 0}, "notes_on_the_results": {"notes": ["By their coarse meshes of k-points, the list's energies can be several meV off.", "The magnetic order is undecided, since the lowest states are too close to rank with confidence. One of them has opposed spins and no net moment, and the values are for another. The spins lie 9.0 Å or more apart and hardly couple, so they would be paramagnetic at all but the lowest temperatures.", "No state is clearly lower than this one, of those found from four collinear starts. The list's distances and energies, per Eu, are from rougher runs with fewer k-points, on the structure relaxed from parallel spins. With the full k-points, and relaxed only where that promised a gain, the best other state lies 0.2 meV per Eu lower. That is so slight that parallel spins are shown by convention."]}}